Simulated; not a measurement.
{"material": "P-31c Ti₆O(0001) on F-43m GaSb(111)A", "family": "metals on semiconductors and insulators", "design": {"substrate": "GaSb", "film": "Ti6O", "fit": 1}, "method": "One abrupt interface between two stoichiometric slabs in vacuum, at 0 K, with the film strained to the substrate. Indices are on the axes of each space group's standard setting. Each crystal was relaxed beforehand in r²SCAN+rVV10 in VASP. The learned potential PET-MAD ranked its faces and endings, and with D3 chose the arrangement, and but for magnetic metals and some other magnets set the film's thinning and inner displacements and each slab's far face, which DFT holds as they are. r²SCAN+rVV10 in our DFT code (PAW, 480 eV, dipole correction) relaxed up to 6 Å on each side of the interface, and the same atoms of each slab alone, for up to three pairs of endings. The values are those of the pair with the highest work of separation less the cost of its two cuts, which is the potential's less what the bare slabs gain in DFT. Band edges are those of the unstrained bulk crystals in HSE06, plus any spin–orbit shift from r²SCAN in VASP, lined up by the atoms' potentials in each slab's middle, and followed to the interface along any field there.", "check_against_measurements": {"summary": "The barriers were compared with published measurements on 249 pairs, whatever face was measured and with a pair's two barriers related by its measured gap, and were 0.45 eV off for electrons and 0.53 for holes (root mean square), with the largest misses on wide gaps. Their differences between two substrates under one metal beat predicting none, though for electrons only narrowly without the gaps of over 5 eV, but those between two metals on one substrate didn't: they were 0.44 eV off against 0.38, though 70% of those measured at 0.2 eV or more had the right sign. The works were compared with those of 62 pairs, mostly from liquid drops on ceramics or glass and then raised by 28% (the median by which the solid metals' calculated surface energies exceed their liquids' measured surface tensions), and were 0.76 J/m² too high on average, most of all on nitrides, SiC and diamond, and their differences were worse than predicting none (1.04 against 0.54 J/m²). The dipole is unchecked. Where two metals' barriers were calculated to differ by 0.65 eV or more, the measured difference was typically a third of that, so a ranking of metals is the calculation's, and may not hold in real contacts. The 25 electron barriers that were calculated at 0.6 eV or less, with 1.5 eV or more for holes, were 0.5 eV too low on average. About a fifth of the library was added after this comparison: most of its magnets, ordered alloys and semimetals, every crystal of over 24 atoms, and those with Pr, Nd or a noble gas. Eleven electron barriers with those metals, seven of them Cr's, were then 0.77 eV off, or 0.43 without Cr on BN, which was 2.2 eV too low. Three more were stopped unfinished.", "properties": {"electron barrier": {"bar": "missed, with an error in a change of substrate of 0.63 eV, against a bar of 0.40 and 1.31 for predicting no change", "least_change_taken_as_resolved": "0.65 eV"}, "hole barrier": {"bar": "missed, with an error in a change of substrate of 0.80 eV, against a bar of 0.40 and 1.71 for predicting no change", "least_change_taken_as_resolved": "0.8 eV"}}, "failed": {"a barrier's change between two metals on one substrate": "an error of 0.44 eV, against a bar of 0.40 and 0.38 for predicting no change", "work of separation": "an error in a change of 1.04 J/m², against a bar of 0.45 and 0.54 for predicting no change"}}, "known_limit": "Against measurements of liquid metals on crystals with a gap, this method's works of separation did worse than predicting no change. They are those of ideal, clean faces, and can be many times the measured ones, above all on diamond, SiC and nitrides. Our DFT code often warns that a k-mesh, which is shifted off Γ, lacks the crystal's symmetry. For 107 bulk crystals with that warning, the HSE06 gaps were within 0.1 eV of VASP's. Its effect on the slabs is untested.", "warnings": ["Nothing tests how far the two crystals would react in time, or whether this interface could be grown. Other faces, endings or oxygen contents can give very different values."], "caution": "Some of these results are doubtful; see the notes after them.", "substrate": {"formula": "GaSb", "space_group": "F-43m", "lattice_lengths_A": [6.11, 6.11, 6.11], "face": "(111)A", "cells_in_the_ending": 4, "outer_planes_before_relaxing": "Ga₃, Sb₄ at 0.9 Å", "on_the_relaxed_bare_face": "each element's outermost atom lies at a depth of 0.0 Å for Ga and 0.0 Å for Sb", "hse06_gap_eV": 0.61, "r2scan_rvv10_gap_without_spin_orbit_coupling_eV": 0.49, "spin_orbit_coupling_included": true, "bare_ionisation_energy_eV": 4.17, "bare_electron_affinity_eV": 3.56}, "film": {"formula": "Ti6O", "space_group": "P-31c", "lattice_lengths_A": [5.097, 5.097, 9.437], "face": "(0001)", "cells_in_the_ending": 1, "outer_planes_before_relaxing": "Ti₃, Ti₃ at 2.2 Å", "on_the_relaxed_bare_face": "each element's outermost atom lies at a depth of 0.0 Å for Ti and 3.5 Å for O", "note": "The lattice lengths are the unstrained crystal's, and the bare levels the strained film's.", "bare_work_function_eV": 4.8}, "fit": "3 cells of Ti₆O(0001) on 4 of GaSb(111)A, with [01-10] along [10-1], in 64.7 Å² and 119 atoms; the film is strained by −2.1% and −2.1% in the plane and +1.1% along its normal", "values": {"electron_barrier_eV": 0.25, "hole_barrier_eV": 0.37, "work_of_separation_J_per_m2": 2.76, "shortest_distance_across_A": 2.63, "interface_dipole_eV": 0.99}, "standard_errors": {}, "definitions": {"electron_barrier_eV": "The substrate's conduction edge less the Fermi level.", "hole_barrier_eV": "The Fermi level less the substrate's valence edge.", "work_of_separation_J_per_m2": "The energy to part the interface into two relaxed slabs, with the film still strained.", "shortest_distance_across_A": "The shortest distance between an atom of the substrate and one of the film.", "interface_dipole_eV": "How far joining raises the film's levels against the substrate's, from where a common vacuum level puts them."}, "search": ["the learned potential PET-MAD, with D3's dispersion, relaxed 64 placings of 4 pairs of endings, and has a work of separation of 2.86 J/m² for this one", "GaSb(111)A is made neutral by a partly filled outer plane, and ends, before relaxing and in 4 cells of its face, in Ga₃, Sb₄ at 0.9 Å", "Ti₆O ends, before relaxing and in one cell of its face, in Ti₃, Ti₃ at 2.2 Å"], "other_endings": ["in the same DFT with GaSb ending in Sb, Ga₄ at 2.6 Å, which ranks 0.37 J/m² behind: electron barrier 0.29 eV, hole barrier 0.33 eV, dipole +0.49 eV and work of separation 2.51 J/m², with a bare ionisation energy of 4.63 eV for GaSb and Ti–Sb nearest across (its joined cell's furthest atom, of Sb, moved 2.70 Å; less sure, for a field in a slab, a rearranged joined cell, a rearranged bare slab and the start of a reaction or of mixing)", "in the same DFT with GaSb ending in Sb, Ga₄ at 2.6 Å and Ti₆O ending in O, Ti₃ at 1.2 Å, which ranks 1.46 J/m² behind: electron barrier 0.40 eV, hole barrier 0.22 eV, dipole −0.26 eV and work of separation 1.45 J/m², with a bare ionisation energy of 4.63 eV for GaSb, a bare work function of 4.16 eV for Ti₆O and O–Ga nearest across (its joined cell's furthest atom, of Sb, moved 2.57 Å; less sure, for a field in a slab, a rearranged joined cell and a rearranged bare slab)"], "bonding": "shortest distance across 2.63 Å (Ti–Ga, the film's atom first); contacts within 1.17 times their covalent radii and 0.7 Å of both atoms' shortest: Ti–Ga 18.6 per nm² at 2.63–3.13 Å, Ti–Sb 20.1 per nm² at 2.93–3.41 Å", "structure": {"cell_A": [[8.64, 0.0, 0.0], [-4.32, 7.483, 0.0], [0.0, 0.0, 51.2]], "symbols": "Ga Sb Sb Sb Sb Ga Ga Ga Ga Sb Sb Sb Sb Ga Ga Ga Ga Sb Sb Sb Sb Ga Ga Ga Ga Sb Sb Sb Sb Ga Ga Ga Ga Sb Sb Sb Sb Ga Ga Ga Ga Sb Sb Sb Sb Ga Ga Ga Ga Sb Sb Sb Sb Ga Ga Ga O Ti Ti Ti Ti Ti Ti O Ti Ti Ti Ti Ti Ti O Ti Ti Ti Ti Ti Ti O Ti Ti Ti Ti Ti Ti O Ti Ti Ti Ti Ti Ti O Ti Ti Ti Ti Ti Ti O Ti Ti Ti Ti Ti Ti O Ti Ti Ti Ti Ti Ti O Ti Ti Ti Ti Ti Ti", "substrate_atoms": 56, "positions_from_the_learned_potential_A": [[6.5, 1.23, 6.65], [2.17, 6.34, 8.03], [4.43, 2.43, 8.02], [-2.15, 6.23, 7.76], [-0.08, 2.44, 8.03], [-4.19, 7.41, 8.95], [-2.15, 3.88, 8.95], [-0.11, 7.41, 8.95], [2.17, 3.74, 8.6], [-4.31, 7.48, 11.59], [-2.16, 3.75, 11.59], [-0.01, 7.48, 11.59], [2.16, 3.74, 11.42], [2.16, 1.25, 12.42], [-0.0, 4.99, 12.42], [6.48, 1.25, 12.42], [4.32, 4.99, 12.42], [2.16, 1.25, 15.07], [-0.0, 4.99, 15.07], [6.48, 1.25, 15.07], [4.32, 4.99, 15.07], [4.32, 2.49, 15.95], [2.16, 6.24, 15.95], [0.0, 2.49, 15.95], [-2.16, 6.24, 15.95], [4.32, 2.49, 18.6], [2.16, 6.24, 18.6], [0.0, 2.49, 18.6], [-2.16, 6.24, 18.6], [-2.16, 3.74, 19.48], [-0.0, 0.0, 19.48], [2.16, 3.74, 19.48], [4.32, 0.0, 19.48], [-2.16, 3.74, 22.12], [-0.0, 0.0, 22.12], [2.16, 3.74, 22.12], [4.32, 0.0, 22.12], [-0.0, 4.99, 23.01], [2.16, 1.25, 23.01], [4.32, 4.99, 23.01], [6.48, 1.25, 23.01], [0.0, 4.98, 25.79], [2.1, 1.21, 25.65], [4.32, 5.05, 25.64], [6.54, 1.2, 25.64], [2.17, 6.24, 26.66], [4.32, 2.49, 26.05], [-2.17, 6.24, 26.65], [-0.0, 2.48, 26.65], [2.39, 6.37, 29.38], [4.32, 2.5, 28.6], [-2.42, 6.38, 29.37], [-0.01, 2.2, 29.37], [6.36, 3.68, 29.76], [4.3, 0.13, 29.75], [2.26, 3.67, 29.75], [-1.47, 4.13, 44.55], [5.77, 3.31, 43.53], [-1.47, 5.75, 43.53], [-0.06, 3.32, 43.53], [1.4, 2.46, 41.29], [4.29, 7.46, 41.28], [7.18, 2.46, 41.28], [-0.03, 1.63, 40.06], [-0.02, 3.28, 38.81], [7.19, 0.81, 38.81], [1.4, 0.81, 38.8], [7.18, 2.48, 36.53], [-0.04, 4.95, 36.53], [5.75, 4.96, 36.53], [-1.48, 4.13, 35.29], [5.72, 3.29, 34.08], [-1.4, 5.76, 34.05], [-0.02, 3.37, 34.04], [1.44, 2.49, 31.91], [4.31, 7.47, 31.44], [7.19, 2.47, 31.91], [2.85, 6.62, 44.55], [1.45, 5.8, 43.53], [7.18, 0.76, 43.53], [4.26, 5.81, 43.53], [5.72, 4.95, 41.29], [4.29, 2.47, 41.28], [2.86, 4.96, 41.28], [4.29, 4.13, 40.06], [4.3, 5.77, 38.81], [2.87, 3.31, 38.81], [5.72, 3.31, 38.8], [2.85, 4.98, 36.53], [4.28, 7.44, 36.53], [1.43, 7.46, 36.53], [2.84, 6.62, 35.29], [1.39, 5.78, 34.02], [7.23, 0.78, 34.07], [4.3, 5.86, 34.06], [5.75, 4.99, 31.92], [4.31, 2.49, 31.51], [2.88, 4.97, 31.91], [2.85, 1.63, 44.55], [1.45, 0.82, 43.53], [2.86, 3.26, 43.53], [4.26, 0.82, 43.53], [1.4, 7.45, 41.29], [-0.03, 4.97, 41.28], [-1.46, 7.45, 41.28], [-0.03, 6.62, 40.06], [4.3, 0.79, 38.81], [-1.45, 5.8, 38.81], [1.4, 5.8, 38.8], [-1.47, 7.47, 36.54], [4.28, 2.46, 36.54], [1.42, 2.46, 36.54], [2.83, 1.63, 35.31], [1.39, 0.79, 34.05], [2.9, 3.28, 34.09], [4.3, 0.86, 34.09], [5.75, 0.01, 31.91], [-0.01, 4.98, 31.36], [-1.44, 7.47, 31.92]], "relaxed_positions_A": [[6.5, 1.23, 6.65], [2.17, 6.34, 8.03], [4.43, 2.43, 8.02], [-2.15, 6.23, 7.76], [-0.08, 2.44, 8.03], [-4.19, 7.41, 8.95], [-2.15, 3.88, 8.95], [-0.11, 7.41, 8.95], [2.17, 3.74, 8.6], [-4.31, 7.48, 11.59], [-2.16, 3.75, 11.59], [-0.01, 7.48, 11.59], [2.16, 3.74, 11.42], [2.16, 1.25, 12.42], [0.0, 4.99, 12.42], [6.48, 1.25, 12.42], [4.32, 4.99, 12.42], [2.16, 1.25, 15.07], [0.0, 4.99, 15.07], [6.48, 1.25, 15.07], [4.32, 4.99, 15.07], [4.32, 2.49, 15.95], [2.16, 6.24, 15.95], [0.0, 2.49, 15.95], [-2.16, 6.24, 15.95], [4.32, 2.49, 18.6], [2.16, 6.24, 18.6], [0.0, 2.49, 18.6], [-2.16, 6.24, 18.6], [-2.16, 3.74, 19.48], [0.0, 0.0, 19.48], [2.16, 3.74, 19.48], [4.32, 0.0, 19.48], [-2.16, 3.74, 22.12], [0.0, 0.0, 22.12], [2.16, 3.74, 22.12], [4.32, 0.0, 22.12], [0.0, 4.99, 23.01], [2.16, 1.25, 23.01], [4.32, 4.99, 23.01], [6.48, 1.25, 23.01], [-0.02, 5.0, 25.77], [2.09, 1.21, 25.64], [4.31, 5.07, 25.64], [6.56, 1.2, 25.64], [2.14, 6.23, 26.69], [4.32, 2.49, 26.02], [-2.19, 6.25, 26.69], [-0.0, 2.5, 26.68], [2.39, 6.37, 29.42], [4.32, 2.48, 28.59], [-2.41, 6.37, 29.42], [-0.0, 2.23, 29.41], [6.34, 3.68, 29.75], [4.3, 0.14, 29.76], [2.28, 3.66, 29.74], [-1.48, 4.13, 44.59], [5.76, 3.32, 43.57], [-1.47, 5.76, 43.57], [-0.07, 3.32, 43.57], [1.39, 2.47, 41.32], [4.28, 7.47, 41.32], [7.17, 2.47, 41.32], [-0.04, 1.64, 40.09], [-0.03, 3.29, 38.85], [7.18, 0.82, 38.85], [1.39, 0.82, 38.84], [7.15, 2.48, 36.58], [-0.04, 4.95, 36.57], [5.74, 4.96, 36.58], [-1.48, 4.13, 35.33], [5.71, 3.29, 34.1], [-1.38, 5.76, 34.05], [-0.02, 3.39, 34.04], [1.46, 2.48, 31.95], [4.33, 7.49, 31.47], [7.18, 2.49, 31.94], [2.84, 6.63, 44.59], [1.44, 5.81, 43.57], [7.17, 0.77, 43.57], [4.25, 5.82, 43.57], [5.71, 4.96, 41.32], [4.28, 2.48, 41.32], [2.85, 4.96, 41.32], [4.28, 4.13, 40.09], [4.29, 5.78, 38.85], [2.86, 3.31, 38.85], [5.71, 3.31, 38.84], [2.84, 4.98, 36.58], [4.27, 7.45, 36.57], [1.41, 7.45, 36.58], [2.82, 6.61, 35.32], [1.4, 5.78, 34.03], [7.25, 0.78, 34.07], [4.3, 5.89, 34.07], [5.75, 4.97, 31.96], [4.33, 2.48, 31.58], [2.91, 4.96, 31.94], [2.84, 1.64, 44.59], [1.44, 0.82, 43.57], [2.85, 3.27, 43.57], [4.25, 0.83, 43.57], [1.39, 7.45, 41.32], [-0.04, 4.97, 41.32], [-1.47, 7.46, 41.32], [-0.04, 6.63, 40.09], [4.29, 0.79, 38.85], [-1.46, 5.81, 38.85], [1.39, 5.81, 38.84], [-1.49, 7.46, 36.59], [4.27, 2.46, 36.59], [1.41, 2.46, 36.59], [2.82, 1.62, 35.34], [1.38, 0.79, 34.08], [2.92, 3.27, 34.1], [4.3, 0.88, 34.11], [5.76, 0.01, 31.95], [0.04, 4.99, 31.36], [-1.46, 7.48, 31.96]], "largest_force_eV_per_A": 0.02}, "notes_on_the_results": {"warnings": ["The slab of GaSb carries a field, by which its levels are put 0.30 eV lower at the interface than in its middle. The values are less sure for that.", "Alone, the slab of GaSb has states deep in its gap, as a face that isn't fully reconstructed does. Its bare levels, the dipole and the work may therefore be far from a real surface's, and so may the line-up where the crystals hardly bond."]}, "run_times": ["structure search with the learned potential PET-MAD and D3 (119 atoms): 232 s on 16 vCPUs (Intel Xeon).", "r²SCAN+rVV10 potentials and edges of a bulk crystal in our DFT code (2 atoms): 4 s on 16 vCPUs (AMD EPYC).", "HSE06 band edges of a bulk crystal in our DFT code (2 atoms): 8 s on 16 vCPUs (AMD EPYC).", "r²SCAN+rVV10 relaxation of a slab in our DFT code, 7 runs (56 to 119 atoms): 45 to 584 s each on 16 vCPUs (AMD EPYC).", "r²SCAN+rVV10 single point of a slab in our DFT code, 7 runs (56 to 119 atoms): 65 to 282 s each on 16 vCPUs (AMD EPYC, Intel Xeon)."]}